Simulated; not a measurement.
{"material": "A monolayer of PbGeTe₂ (Ge and Te above, Pb and Te below), of SnS's type, with 180° walls", "series": ["180° walls in monolayers of SnS's type, with X and Te above, Pb and Te below: the element X changes", "180° walls in monolayers of SnS's type, with Ge and Te above, X and Te below: the element X changes", "180° walls in monolayers of SnS's type, with Ge and X above, Pb and X below: the element X changes"], "method": "Plane-wave PAW DFT in VASP, with static nuclei and no spin or spin–orbit coupling, for a free-standing layer. The layer's type of structure is assumed, and it may never have been made in that form. Stripes of the two polarities, with two uncharged walls along the first lattice vector, are relaxed in r²SCAN+rVV10, PBEsol and LDA, each on its own uniform layer's lattice, at 600 eV and 8×1 k-points in the wider cell. The starts aren't shaken, so a wall may be at a minimum or at the top of its barrier to motion, and no reconstruction was searched for. The FFT grids are set by hand, so that compared runs share them, and VASP warns wherever one is under its accurate size.", "definitions": "The layer has two puckered planes, in a rectangular cell of 4 atoms. Its polar shift is the metals' along x (armchair), against the chalcogens that they face across the layer. A wall's energy is half the stripes' over the uniform layer's in the same cell, per length, and is negative if stripes are preferred. It's a lone wall's only where the stripes reach nearly the whole uniform shift. Its width is twice the uniform shift over the steepest gradient between rows, and so can't be much under their spacing. This layer's rows alternate even with no walls, so for the width and the share each row's shift is scaled by its own uniform one. The share is then a mean over neighbouring rows.", "known_errors": ["These walls weren't checked against measurements. Their energy follows the depth of the polar well, which differs widely between the methods."], "walls that start on a row with an upper metal, in a period of 6 cells": {"energy_of_a_wall_meV_per_A": {"r²SCAN+rVV10": 53.2, "PBEsol": 26.55, "LDA": 24.76}, "share_of_the_uniform_shift_that_the_stripes_reach": {"r²SCAN+rVV10": 0.88, "PBEsol": 0.82, "LDA": 0.77}, "r²SCAN+rVV10": {"distance_between_walls_A": 13.1, "polar_shift_of_each_row_A": [0.0, 0.143, 0.369, 0.206, 0.369, 0.143, 0.0, -0.143, -0.369, -0.206, -0.369, -0.143], "polar_shifts_of_the_first_two_rows_with_no_walls_A": [0.322, 0.342]}}, "walls that start on a row with an upper metal, in a period of 10 cells": {"energy_of_a_wall_meV_per_A": {"r²SCAN+rVV10": 55.61, "PBEsol": 27.88, "LDA": 26.35}, "width_A": {"r²SCAN+rVV10": 6.3, "PBEsol": 8.0, "LDA": 8.3}, "share_of_the_uniform_shift_that_the_stripes_reach": {"r²SCAN+rVV10": 0.94, "PBEsol": 0.93, "LDA": 0.92}, "r²SCAN+rVV10": {"distance_between_walls_A": 21.9, "polar_shift_of_each_row_A": [0.0, 0.159, 0.372, 0.268, 0.323, 0.302, 0.323, 0.268, 0.372, 0.159, 0.0, -0.159, -0.372, -0.268, -0.323, -0.302, -0.323, -0.268, -0.372, -0.159], "polar_shifts_of_the_first_two_rows_with_no_walls_A": [0.323, 0.341]}}, "walls that start between two rows, in a period of 6 cells": {"they_relax_to_another_form": {"change": "The whole layer's shift turns partly along y.", "its_energy_over_the_uniform_layer's_meV_per_cell": {"r²SCAN+rVV10": 75.7, "PBEsol": 29.5, "LDA": 24.5}}}, "walls that start between two rows, in a period of 10 cells": {"energy_of_a_wall_meV_per_A": {"r²SCAN+rVV10": 51.88, "PBEsol": 27.76, "LDA": 26.32}, "width_A": {"r²SCAN+rVV10": 3.7, "PBEsol": 6.5, "LDA": 7.2}, "share_of_the_uniform_shift_that_the_stripes_reach": {"r²SCAN+rVV10": 0.93, "PBEsol": 0.92, "LDA": 0.91}, "r²SCAN+rVV10": {"distance_between_walls_A": 21.9, "polar_shift_of_each_row_A": [-0.297, 0.079, 0.355, 0.248, 0.323, 0.296, 0.318, 0.299, 0.312, 0.258, 0.297, -0.079, -0.355, -0.248, -0.323, -0.296, -0.318, -0.299, -0.312, -0.258], "polar_shifts_of_the_first_two_rows_with_no_walls_A": [0.323, 0.341]}}, "walls that start on a row with a lower metal, in a period of 6 cells": {"energy_of_a_wall_meV_per_A": {"r²SCAN+rVV10": 49.83, "PBEsol": 26.38, "LDA": 24.71}, "share_of_the_uniform_shift_that_the_stripes_reach": {"r²SCAN+rVV10": 0.82, "PBEsol": 0.81, "LDA": 0.77}, "r²SCAN+rVV10": {"distance_between_walls_A": 13.1, "polar_shift_of_each_row_A": [-0.313, 0.0, 0.313, 0.23, 0.311, 0.23, 0.313, 0.0, -0.313, -0.23, -0.311, -0.23], "polar_shifts_of_the_first_two_rows_with_no_walls_A": [0.322, 0.342]}}, "walls that start on a row with a lower metal, in a period of 10 cells": {"energy_of_a_wall_meV_per_A": {"r²SCAN+rVV10": 52.09, "PBEsol": 27.75, "LDA": 26.32}, "width_A": {"r²SCAN+rVV10": 4.4, "PBEsol": 6.3, "LDA": 7.0}, "share_of_the_uniform_shift_that_the_stripes_reach": {"r²SCAN+rVV10": 0.93, "PBEsol": 0.92, "LDA": 0.91}, "r²SCAN+rVV10": {"distance_between_walls_A": 21.9, "polar_shift_of_each_row_A": [-0.32, 0.0, 0.32, 0.258, 0.318, 0.3, 0.318, 0.3, 0.318, 0.258, 0.32, 0.0, -0.32, -0.258, -0.318, -0.3, -0.318, -0.3, -0.318, -0.258], "polar_shifts_of_the_first_two_rows_with_no_walls_A": [0.323, 0.341]}}, "lower_wall_in_the_wider_stripes": {"r²SCAN+rVV10": "between two rows", "PBEsol": "too close to tell", "LDA": "too close to tell"}, "methods_agree_on_its_energy's_sign": "yes", "r²SCAN+rVV10_structure_of_the_wider_stripes_with_walls_between_two_rows": {"cell_A": [[4.6829, 0.0, 0.0], [0.0, 43.773, 0.0], [0.0, 0.0, 18.0]], "fractional_positions": {"Ge": "0.9648 0.0012 0.5668; 0.1301 0.1006 0.5686; 0.1331 0.2008 0.5664; 0.1350 0.3002 0.5659; 0.1335 0.3998 0.5664; 0.1221 0.5012 0.5668; 0.9568 0.6006 0.5686; 0.9537 0.7008 0.5664; 0.9519 0.8002 0.5659; 0.9534 0.8998 0.5664", "Pb": "0.5404 0.0499 0.4248; 0.5762 0.1503 0.4205; 0.5900 0.2502 0.4185; 0.5904 0.3501 0.4188; 0.5770 0.4498 0.4211; 0.5465 0.5499 0.4248; 0.5107 0.6503 0.4205; 0.4969 0.7502 0.4185; 0.4965 0.8501 0.4188; 0.5098 0.9498 0.4211", "Te": "0.5235 0.0486 0.5884; 0.0283 0.0000 0.4162; 0.5231 0.1504 0.5844; 0.0543 0.1000 0.4185; 0.5267 0.2500 0.5825; 0.0643 0.1998 0.4149; 0.5266 0.3495 0.5826; 0.0671 0.2998 0.4141; 0.5219 0.4491 0.5843; 0.0669 0.3999 0.4144; 0.5634 0.5486 0.5884; 0.0586 0.5000 0.4162; 0.5637 0.6504 0.5844; 0.0326 0.6000 0.4185; 0.5602 0.7500 0.5825; 0.0226 0.6998 0.4149; 0.5603 0.8495 0.5826; 0.0198 0.7998 0.4141; 0.5650 0.9491 0.5843; 0.0200 0.8999 0.4144"}}, "run_times": ["r²SCAN+rVV10 relaxation in VASP, 3 runs (4 atoms): 529 to 870 s each on 16 vCPUs (AMD EPYC, Intel Xeon).", "r²SCAN+rVV10 relaxation in VASP, 17 runs (24 to 40 atoms): 1,144 to 15,460 s each on 32 vCPUs (AMD EPYC, Intel Xeon).", "PBEsol relaxation in VASP, 2 runs (4 atoms): 287 to 1,218 s each on 8 vCPUs (AMD EPYC).", "PBEsol relaxation in VASP (4 atoms): 460 s on 16 vCPUs (AMD EPYC).", "PBEsol relaxation in VASP, 18 runs (24 to 40 atoms): 524 to 7,759 s each on 32 vCPUs (AMD EPYC, Intel Xeon).", "LDA relaxation in VASP, 2 runs (4 atoms): 259 to 728 s each on 8 vCPUs (AMD EPYC).", "LDA relaxation in VASP (4 atoms): 365 s on 16 vCPUs (AMD EPYC).", "LDA relaxation in VASP, 18 runs (24 to 40 atoms): 642 to 6,580 s each on 32 vCPUs (AMD EPYC, Intel Xeon)."]}